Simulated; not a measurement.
{"material": "P-4m2 InGaSb₂(100) [zincblende (110)] on C2/m Al₂O₃(100)", "family": "junctions of semiconductors and insulators", "design": {"substrate": "Al2O3 C2/m", "film": "InGaSb2", "fit": 1}, "method": "One abrupt interface between two stoichiometric slabs in vacuum, at 0 K, with the film strained to the substrate. Indices are on the axes of each space group's standard setting. Each crystal was relaxed beforehand in r²SCAN+rVV10 in VASP. The learned potential PET-MAD ranked its faces and endings, and with D3 chose the arrangement, and but for magnetic metals and some other magnets set the film's thinning and inner displacements and each slab's far face, which DFT holds as they are. r²SCAN+rVV10 in our DFT code (PAW, 480 eV, dipole correction) relaxed up to 6 Å on each side of the interface, and the same atoms of each slab alone, for up to three pairs of endings. The values are those of the pair with the highest work of separation less the cost of its two cuts, which is the potential's less what the bare slabs gain in DFT. Band edges are those of the unstrained bulk crystals in HSE06, plus any spin–orbit shift from r²SCAN in VASP, lined up by the atoms' potentials in each slab's middle, and followed to the interface along any field there.", "check_against_measurements": {"summary": "The valence offsets were compared with published measurements on 103 pairs, whatever face was measured, and the conduction offsets on 40, many of them derived from measured gaps. They were 0.91 and 0.93 eV off (root mean square). Half of the valence offsets were within 0.38 eV, but 19 missed by over 1 eV, and the worst by 3.9 eV. Sorted afterwards, those with a face that is said to be made neutral by a partly filled plane, or with a warning of a field, did no better than predicting no change, and those with a gap of over 6 eV were about 1.2 eV off. The work and the dipole are unchecked. About a fifth of the library was added after this comparison: most of its magnets, ordered alloys and semimetals, every crystal of over 24 atoms, and those with Pr, Nd or a noble gas.", "properties": {"valence offset": {"bar": "missed, with a mean error in a change of 0.92 eV, against a bar of 0.35 and 1.76 for predicting no change", "least_change_taken_as_resolved": "0.95 eV"}, "conduction offset": {"bar": "missed, with a mean error in a change of 0.70 eV, against a bar of 0.35 and 1.42 for predicting no change", "least_change_taken_as_resolved": "0.95 eV"}}}, "known_limit": "Our DFT code often warns that a k-mesh, which is shifted off Γ, lacks the crystal's symmetry. For 107 bulk crystals with that warning, the HSE06 gaps were within 0.1 eV of VASP's. Its effect on the slabs is untested.", "warnings": ["Under this face, InGaSb₂'s ordered cell has planes with unlike shares of In and Ga, where a random alloy's are alike. So its bare levels and the values belong to this ordering and ending, and needn't be the alloy's.", "InGaSb₂ is a small ordered cell, which stands for a crystal whose mixed atoms are usually disordered. Its gap and band edges may differ from a random one's by a few tenths of an eV.", "Nothing tests how far the two crystals would react in time, or whether this interface could be grown. Other faces, endings or oxygen contents can give very different values."], "caution": "Some of these results are doubtful; see the notes after them.", "substrate": {"formula": "Al2O3", "space_group": "C2/m", "lattice_lengths_A": [11.754, 2.903, 5.61], "face": "(100)", "cells_in_the_ending": 1, "outer_planes_before_relaxing": "AlO₂, Al at 0.9 Å, O₂ at 2.0 Å", "on_the_relaxed_bare_face": "each element's outermost atom lies at a depth of 0.0 Å for O and 0.3 Å for Al", "hse06_gap_eV": 6.64, "r2scan_rvv10_gap_without_spin_orbit_coupling_eV": 5.57, "spin_orbit_coupling_included": false, "bare_ionisation_energy_eV": 7.94, "bare_electron_affinity_eV": 1.3}, "film": {"formula": "InGaSb2", "space_group": "P-4m2", "lattice_lengths_A": [4.445, 4.445, 6.388], "face": "(100)", "cells_in_the_ending": 1, "outer_planes_before_relaxing": "InSb, GaSb at 2.2 Å", "on_the_relaxed_bare_face": "each element's outermost atom lies at a depth of 0.0 Å for Sb, 0.8 Å for In and 2.4 Å for Ga", "note": "The lattice lengths are the unstrained crystal's, and the bare levels the strained film's.", "hse06_gap_eV": 0.11, "r2scan_rvv10_gap_without_spin_orbit_coupling_eV": 0.06, "spin_orbit_coupling_included": true, "bare_ionisation_energy_eV": 4.36, "bare_electron_affinity_eV": 4.25}, "fit": "3 cells of InGaSb₂(100) on 5 of Al₂O₃(100), with [001] along [011], in 81.4 Å² and 260 atoms; the film is strained by −0.5% and −3.9% in the plane and +1.5% along its normal", "values": {"valence_offset_eV": 3.63, "conduction_offset_eV": -2.89, "work_of_separation_J_per_m2": 0.24, "shortest_distance_across_A": 3.21, "interface_dipole_eV": 0.06, "alignment": "straddling (type I), with the lower conduction edge in InGaSb₂ and the higher valence edge in InGaSb₂"}, "standard_errors": {}, "definitions": {"valence_offset_eV": "The film's valence edge less the substrate's.", "conduction_offset_eV": "The film's conduction edge less the substrate's.", "work_of_separation_J_per_m2": "The energy to part the interface into two relaxed slabs, with the film still strained.", "shortest_distance_across_A": "The shortest distance between an atom of the substrate and one of the film.", "interface_dipole_eV": "How far joining raises the film's levels against the substrate's, from where a common vacuum level puts them."}, "search": ["the learned potential PET-MAD, with D3's dispersion, relaxed 32 placings of 2 pairs of endings, and has a work of separation of 0.21 J/m² for this one", "Al₂O₃ ends, before relaxing and in one cell of its face, in AlO₂, Al at 0.9 Å, O₂ at 2.0 Å", "InGaSb₂ ends, before relaxing and in one cell of its face, in InSb, GaSb at 2.2 Å", "InGaSb₂'s indices are on its ordered cell's axes, and its (100) is the (110) face of its parent zincblende"], "other_endings": ["in the same DFT with InGaSb₂ ending in GaSb, InSb at 2.2 Å, which ranks 0.03 J/m² behind: valence offset +3.32 eV, conduction offset −3.20 eV, dipole −0.09 eV and work of separation 0.21 J/m², with a bare ionisation energy of 4.52 eV for InGaSb₂ and Sb–O nearest across (its joined cell's furthest atom, of Ga, moved 0.72 Å)"], "bonding": "shortest distance across 3.21 Å (Sb–O, the film's atom first); contacts within 1.17 times their covalent radii and 0.7 Å of both atoms' shortest: none", "structure": {"cell_A": [[2.903, 5.61, 0.0], [-11.611, 5.61, 0.0], [0.0, 0.0, 60.48]], "symbols": "O O Al Al O O Al Al O O O O Al Al O O Al Al O O O O Al Al O O Al Al O O O O Al Al O O Al Al O O O O Al Al O O Al Al O O O O Al Al O O Al Al O O O O Al Al O O Al Al O O O O Al Al O O Al Al O O O O Al Al O O Al Al O O O O Al Al O O Al Al O O O O Al Al O O Al Al O O O O Al Al O O Al Al O O O O Al Al O O Al Al O O O O Al Al O O Al Al O O O O Al Al O O Al Al O O O O Al Al O O Al Al O O O O Al Al O O Al Al O O O O Al Al O O Al Al O O O O Al Al O O Al Al O O O O Al Al O O Al Al O O Ga Sb In Sb Ga Sb In Sb Ga Sb In Sb Ga Sb In Sb Ga Sb In Sb Ga Sb In Sb Ga Sb In Sb Ga Sb In Sb Ga Sb In Sb Ga Sb In Sb Ga Sb In Sb Ga Sb In Sb Ga Sb In Sb Ga Sb In Sb Ga Sb In Sb", "substrate_atoms": 200, "positions_from_the_learned_potential_A": [[-7.26, 6.75, 7.74], [-7.26, 9.92, 7.76], [-8.71, 11.14, 7.99], [-7.26, 8.33, 8.57], [-8.71, 8.31, 9.59], [-8.71, 11.17, 9.81], [-10.16, 5.52, 10.78], [-8.71, 8.41, 11.47], [-7.26, 9.57, 11.56], [-7.26, 7.06, 11.67], [-8.71, 8.25, 13.42], [-5.81, 5.72, 13.55], [-7.26, 6.89, 13.59], [-8.71, 9.77, 14.36], [-7.26, 9.72, 15.34], [-7.26, 7.02, 15.45], [-8.71, 6.97, 16.43], [-7.26, 9.84, 17.2], [-8.71, 11.02, 17.24], [-5.81, 8.49, 17.37], [-7.26, 9.67, 19.12], [-7.26, 7.14, 19.25], [-8.71, 8.32, 19.29], [-10.16, 5.59, 20.06], [-8.71, 11.15, 21.04], [-8.71, 8.44, 21.15], [-7.26, 8.39, 22.13], [-8.71, 5.66, 22.9], [-7.26, 6.84, 22.94], [-7.26, 9.92, 23.07], [-8.71, 11.1, 24.82], [-5.8, 8.58, 24.93], [-7.25, 9.75, 25.0], [-8.71, 7.03, 25.7], [-7.26, 6.99, 26.67], [-7.26, 9.86, 26.89], [-8.71, 4.22, 27.9], [-7.25, 7.02, 28.48], [-5.82, 8.25, 28.72], [-5.81, 5.79, 28.75], [-4.35, 6.75, 7.74], [-7.26, 4.31, 7.76], [-8.71, 5.53, 7.99], [-4.35, 8.33, 8.57], [-5.81, 8.31, 9.59], [-8.71, 5.56, 9.81], [-7.26, 5.52, 10.78], [-5.8, 8.41, 11.47], [-7.26, 3.97, 11.56], [-4.35, 7.06, 11.67], [-5.81, 8.25, 13.42], [-2.9, 5.72, 13.55], [-4.35, 6.89, 13.59], [-5.81, 9.77, 14.36], [-7.26, 4.11, 15.34], [-4.35, 7.02, 15.45], [-5.81, 6.97, 16.43], [-7.26, 4.23, 17.2], [-8.71, 5.41, 17.24], [-5.81, 2.88, 17.37], [-7.26, 4.06, 19.12], [-4.35, 7.14, 19.25], [-5.81, 8.32, 19.29], [-7.26, 5.59, 20.06], [-8.71, 5.54, 21.04], [-5.81, 8.44, 21.15], [-4.35, 8.39, 22.13], [-5.81, 5.66, 22.9], [-4.35, 6.84, 22.94], [-7.26, 4.31, 23.07], [-8.71, 5.48, 24.82], [-5.81, 2.98, 24.93], [-7.26, 4.14, 25.01], [-5.8, 7.02, 25.71], [-4.35, 6.99, 26.7], [-7.26, 4.24, 26.9], [-5.8, 4.22, 27.9], [-4.35, 7.02, 28.53], [-2.89, 8.25, 28.74], [-2.89, 5.79, 28.76], [-1.45, 6.75, 7.74], [-4.35, 4.31, 7.76], [-5.81, 5.53, 7.99], [-4.35, 2.72, 8.57], [-2.9, 8.31, 9.59], [-5.8, 5.56, 9.81], [-4.35, 5.52, 10.78], [-2.9, 8.41, 11.47], [-4.35, 3.97, 11.56], [-1.45, 7.06, 11.67], [-2.9, 8.25, 13.42], [-0.0, 5.72, 13.55], [-1.45, 6.89, 13.59], [-5.81, 4.16, 14.36], [-4.35, 4.11, 15.34], [-1.45, 7.02, 15.45], [-2.9, 6.97, 16.43], [-4.35, 4.23, 17.2], [-5.81, 5.41, 17.24], [-2.9, 2.88, 17.37], [-4.35, 4.06, 19.12], [-1.45, 7.14, 19.25], [-2.9, 8.32, 19.29], [-4.35, 5.59, 20.06], [-5.81, 5.54, 21.04], [-5.81, 2.83, 21.15], [-4.35, 2.78, 22.13], [-2.9, 5.66, 22.9], [-1.45, 6.84, 22.94], [-4.35, 4.31, 23.07], [-5.8, 5.49, 24.82], [-2.9, 2.98, 24.93], [-4.35, 4.15, 25.01], [-2.9, 7.03, 25.72], [-1.45, 6.99, 26.68], [-4.35, 4.24, 26.9], [-2.9, 4.22, 27.91], [-1.45, 7.02, 28.5], [-2.9, 2.64, 28.74], [0.01, 5.8, 28.73], [-10.16, 6.75, 7.74], [1.45, 4.31, 7.76], [0.0, 5.53, 7.99], [-10.16, 8.33, 8.57], [0.0, 2.7, 9.59], [0.0, 5.56, 9.81], [1.45, 5.52, 10.78], [0.0, 2.8, 11.47], [1.45, 3.97, 11.56], [-10.16, 7.06, 11.67], [0.0, 2.64, 13.42], [-8.71, 5.72, 13.55], [-10.16, 6.89, 13.59], [0.0, 4.16, 14.36], [1.45, 4.11, 15.34], [-10.16, 7.02, 15.45], [-0.0, 1.36, 16.43], [1.45, 4.23, 17.2], [-0.0, 5.41, 17.24], [-8.71, 8.49, 17.37], [1.45, 4.06, 19.12], [-10.16, 7.14, 19.25], [-0.0, 2.71, 19.29], [1.45, 5.59, 20.06], [-0.0, 5.54, 21.04], [-0.0, 2.83, 21.15], [-10.16, 8.39, 22.13], [0.0, 0.05, 22.9], [-10.16, 6.84, 22.94], [1.45, 4.31, 23.07], [-0.0, 5.49, 24.82], [-8.71, 8.59, 24.93], [1.45, 4.14, 25.0], [0.0, 1.42, 25.69], [-10.16, 6.99, 26.67], [1.45, 4.24, 26.89], [-8.71, 9.83, 27.89], [-10.16, 7.01, 28.48], [-8.72, 8.24, 28.69], [-8.71, 5.8, 28.76], [-1.45, 1.14, 7.74], [-1.45, 4.31, 7.76], [-2.9, 5.53, 7.99], [-1.45, 2.72, 8.57], [-2.9, 2.7, 9.59], [-2.9, 5.56, 9.81], [-1.45, 5.52, 10.78], [-2.9, 2.8, 11.47], [-1.45, 3.97, 11.56], [-1.45, 1.45, 11.67], [-2.9, 2.64, 13.42], [-0.0, 0.11, 13.55], [-1.45, 1.28, 13.59], [-2.9, 4.16, 14.36], [-1.45, 4.11, 15.34], [-1.45, 1.41, 15.45], [0.0, 6.97, 16.43], [-1.45, 4.23, 17.2], [-2.9, 5.41, 17.24], [-0.0, 2.88, 17.37], [-1.45, 4.06, 19.12], [-1.45, 1.53, 19.25], [-2.9, 2.71, 19.29], [-1.45, 5.59, 20.06], [-2.9, 5.54, 21.04], [-2.9, 2.83, 21.15], [-1.45, 2.78, 22.13], [-0.0, 5.66, 22.9], [-1.45, 1.23, 22.94], [-1.45, 4.31, 23.07], [-2.9, 5.49, 24.82], [0.0, 2.98, 24.92], [-1.45, 4.14, 25.0], [-2.9, 1.42, 25.7], [-1.45, 1.39, 26.67], [-1.45, 4.23, 26.9], [0.0, 4.22, 27.9], [-1.45, 1.4, 28.48], [0.0, 2.63, 28.74], [-0.0, 0.19, 28.75], [-0.28, 6.35, 51.85], [-4.58, 2.77, 52.74], [-3.89, 3.98, 50.26], [-1.16, 4.64, 50.08], [-0.47, 5.95, 47.89], [-4.64, 2.62, 47.89], [-3.84, 4.06, 45.64], [-1.14, 4.69, 45.64], [-0.47, 5.95, 43.38], [-4.64, 2.62, 43.38], [-3.84, 4.06, 41.13], [-1.14, 4.69, 41.13], [-0.47, 5.95, 38.88], [-4.64, 2.62, 38.87], [-3.84, 4.06, 36.62], [-1.12, 4.69, 36.63], [-0.5, 5.87, 34.3], [-4.64, 2.58, 34.38], [-3.62, 4.41, 32.57], [-1.02, 4.91, 31.9], [-8.02, 10.09, 51.85], [-0.71, 0.9, 52.74], [-0.02, 2.11, 50.26], [-8.9, 8.38, 50.08], [-8.21, 9.69, 47.89], [-0.77, 0.75, 47.89], [0.03, 2.19, 45.64], [-8.88, 8.43, 45.64], [-8.21, 9.69, 43.38], [-0.77, 0.75, 43.38], [0.03, 2.19, 41.13], [-8.88, 8.43, 41.13], [-8.21, 9.69, 38.88], [-0.77, 0.75, 38.87], [0.04, 2.18, 36.62], [-8.86, 8.42, 36.64], [-8.23, 9.62, 34.33], [-0.77, 0.72, 34.38], [0.27, 2.61, 32.63], [-8.74, 8.7, 31.9], [-4.15, 8.22, 51.85], [-8.45, 4.64, 52.74], [-7.76, 5.85, 50.26], [-5.03, 6.51, 50.08], [-4.34, 7.82, 47.89], [-8.51, 4.49, 47.89], [-7.71, 5.93, 45.64], [-5.01, 6.56, 45.64], [-4.34, 7.82, 43.38], [-8.51, 4.49, 43.38], [-7.71, 5.93, 41.13], [-5.01, 6.56, 41.13], [-4.34, 7.82, 38.88], [-8.51, 4.49, 38.87], [-7.68, 5.91, 36.62], [-4.98, 6.58, 36.6], [-4.36, 7.76, 34.24], [-8.52, 4.46, 34.38], [-7.54, 6.34, 32.59], [-4.91, 6.72, 31.87]], "relaxed_positions_A": [[-7.26, 6.75, 7.74], [-7.26, 9.92, 7.76], [-8.71, 11.14, 7.99], [-7.26, 8.33, 8.57], [-8.71, 8.31, 9.59], [-8.71, 11.17, 9.81], [-10.16, 5.52, 10.78], [-8.71, 8.41, 11.47], [-7.26, 9.57, 11.56], [-7.26, 7.06, 11.67], [-8.71, 8.25, 13.42], [-5.81, 5.72, 13.55], [-7.26, 6.89, 13.59], [-8.71, 9.77, 14.36], [-7.26, 9.72, 15.34], [-7.26, 7.02, 15.45], [-8.71, 6.97, 16.43], [-7.26, 9.84, 17.2], [-8.71, 11.02, 17.24], [-5.81, 8.49, 17.37], [-7.26, 9.67, 19.12], [-7.26, 7.14, 19.25], [-8.71, 8.32, 19.29], [-10.16, 5.59, 20.06], [-8.71, 11.15, 21.04], [-8.71, 8.44, 21.15], [-7.26, 8.39, 22.13], [-8.71, 5.66, 22.9], [-7.26, 6.84, 22.94], [-7.26, 9.92, 23.07], [-8.71, 11.09, 24.82], [-5.8, 8.58, 24.94], [-7.25, 9.75, 25.01], [-8.71, 7.03, 25.71], [-7.26, 6.98, 26.68], [-7.26, 9.86, 26.9], [-8.71, 4.22, 27.91], [-7.26, 7.02, 28.49], [-5.82, 8.24, 28.72], [-5.82, 5.79, 28.75], [-4.35, 6.75, 7.74], [-7.26, 4.31, 7.76], [-8.71, 5.53, 7.99], [-4.35, 8.33, 8.57], [-5.81, 8.31, 9.59], [-8.71, 5.56, 9.81], [-7.26, 5.52, 10.78], [-5.8, 8.41, 11.47], [-7.26, 3.97, 11.56], [-4.35, 7.06, 11.67], [-5.81, 8.25, 13.42], [-2.9, 5.72, 13.55], [-4.35, 6.89, 13.59], [-5.81, 9.77, 14.36], [-7.26, 4.11, 15.34], [-4.35, 7.02, 15.45], [-5.81, 6.97, 16.43], [-7.26, 4.23, 17.2], [-8.71, 5.41, 17.24], [-5.81, 2.88, 17.37], [-7.26, 4.06, 19.12], [-4.35, 7.14, 19.25], [-5.81, 8.32, 19.29], [-7.26, 5.59, 20.06], [-8.71, 5.54, 21.04], [-5.81, 8.44, 21.15], [-4.35, 8.39, 22.13], [-5.81, 5.66, 22.9], [-4.35, 6.84, 22.94], [-7.26, 4.31, 23.07], [-8.71, 5.48, 24.82], [-5.81, 2.97, 24.95], [-7.26, 4.14, 25.02], [-5.8, 7.02, 25.73], [-4.35, 6.99, 26.71], [-7.26, 4.24, 26.9], [-5.81, 4.21, 27.91], [-4.36, 7.02, 28.55], [-2.89, 8.25, 28.74], [-2.9, 5.79, 28.76], [-1.45, 6.75, 7.74], [-4.35, 4.31, 7.76], [-5.81, 5.53, 7.99], [-4.35, 2.72, 8.57], [-2.9, 8.31, 9.59], [-5.8, 5.56, 9.81], [-4.35, 5.52, 10.78], [-2.9, 8.41, 11.47], [-4.35, 3.97, 11.56], [-1.45, 7.06, 11.67], [-2.9, 8.25, 13.42], [0.0, 5.72, 13.55], [-1.45, 6.89, 13.59], [-5.81, 4.16, 14.36], [-4.35, 4.11, 15.34], [-1.45, 7.02, 15.45], [-2.9, 6.97, 16.43], [-4.35, 4.23, 17.2], [-5.81, 5.41, 17.24], [-2.9, 2.88, 17.37], [-4.35, 4.06, 19.12], [-1.45, 7.14, 19.25], [-2.9, 8.32, 19.29], [-4.35, 5.59, 20.06], [-5.81, 5.54, 21.04], [-5.81, 2.83, 21.15], [-4.35, 2.78, 22.13], [-2.9, 5.66, 22.9], [-1.45, 6.84, 22.94], [-4.35, 4.31, 23.07], [-5.8, 5.48, 24.83], [-2.9, 2.97, 24.94], [-4.36, 4.14, 25.02], [-2.91, 7.02, 25.74], [-1.45, 6.99, 26.69], [-4.35, 4.23, 26.9], [-2.9, 4.22, 27.92], [-1.45, 7.01, 28.51], [-2.9, 2.64, 28.75], [0.01, 5.8, 28.73], [-10.16, 6.75, 7.74], [1.45, 4.31, 7.76], [0.0, 5.53, 7.99], [-10.16, 8.33, 8.57], [0.0, 2.7, 9.59], [0.0, 5.56, 9.81], [1.45, 5.52, 10.78], [0.0, 2.8, 11.47], [1.45, 3.97, 11.56], [-10.16, 7.06, 11.67], [0.0, 2.64, 13.42], [-8.71, 5.72, 13.55], [-10.16, 6.89, 13.59], [0.0, 4.16, 14.36], [1.45, 4.11, 15.34], [-10.16, 7.02, 15.45], [0.0, 1.36, 16.43], [1.45, 4.23, 17.2], [0.0, 5.41, 17.24], [-8.71, 8.49, 17.37], [1.45, 4.06, 19.12], [-10.16, 7.14, 19.25], [0.0, 2.71, 19.29], [1.45, 5.59, 20.06], [0.0, 5.54, 21.04], [0.0, 2.83, 21.15], [-10.16, 8.39, 22.13], [0.0, 0.05, 22.9], [-10.16, 6.84, 22.94], [1.45, 4.31, 23.07], [-0.0, 5.49, 24.82], [-8.71, 8.59, 24.94], [1.45, 4.14, 25.01], [-0.0, 1.42, 25.71], [-10.16, 6.99, 26.68], [1.45, 4.24, 26.89], [-8.71, 9.84, 27.9], [-10.16, 7.01, 28.49], [-8.72, 8.24, 28.68], [-8.71, 5.79, 28.77], [-1.45, 1.14, 7.74], [-1.45, 4.31, 7.76], [-2.9, 5.53, 7.99], [-1.45, 2.72, 8.57], [-2.9, 2.7, 9.59], [-2.9, 5.56, 9.81], [-1.45, 5.52, 10.78], [-2.9, 2.8, 11.47], [-1.45, 3.97, 11.56], [-1.45, 1.45, 11.67], [-2.9, 2.64, 13.42], [0.0, 0.11, 13.55], [-1.45, 1.28, 13.59], [-2.9, 4.16, 14.36], [-1.45, 4.11, 15.34], [-1.45, 1.41, 15.45], [0.0, 6.97, 16.43], [-1.45, 4.23, 17.2], [-2.9, 5.41, 17.24], [0.0, 2.88, 17.37], [-1.45, 4.06, 19.12], [-1.45, 1.53, 19.25], [-2.9, 2.71, 19.29], [-1.45, 5.59, 20.06], [-2.9, 5.54, 21.04], [-2.9, 2.83, 21.15], [-1.45, 2.78, 22.13], [0.0, 5.66, 22.9], [-1.45, 1.23, 22.94], [-1.45, 4.31, 23.07], [-2.9, 5.49, 24.83], [-0.0, 2.98, 24.93], [-1.45, 4.14, 25.01], [-2.91, 1.42, 25.72], [-1.45, 1.39, 26.68], [-1.45, 4.23, 26.9], [0.0, 4.22, 27.91], [-1.45, 1.41, 28.5], [0.0, 2.63, 28.74], [-0.0, 0.19, 28.75], [-0.26, 6.34, 51.83], [-4.56, 2.76, 52.72], [-3.87, 3.97, 50.24], [-1.14, 4.63, 50.06], [-0.45, 5.94, 47.87], [-4.62, 2.62, 47.87], [-3.83, 4.05, 45.61], [-1.12, 4.68, 45.61], [-0.45, 5.94, 43.36], [-4.62, 2.62, 43.36], [-3.83, 4.05, 41.1], [-1.12, 4.68, 41.1], [-0.45, 5.94, 38.85], [-4.62, 2.62, 38.85], [-3.83, 4.06, 36.6], [-1.11, 4.68, 36.6], [-0.48, 5.87, 34.3], [-4.63, 2.57, 34.36], [-3.63, 4.4, 32.55], [-1.02, 4.94, 31.87], [-8.0, 10.08, 51.83], [-0.69, 0.89, 52.72], [0.0, 2.1, 50.24], [-8.89, 8.37, 50.06], [-8.19, 9.68, 47.87], [-0.75, 0.75, 47.87], [0.04, 2.18, 45.61], [-8.86, 8.42, 45.61], [-8.19, 9.68, 43.36], [-0.75, 0.75, 43.36], [0.04, 2.18, 41.1], [-8.86, 8.42, 41.1], [-8.19, 9.68, 38.85], [-0.75, 0.75, 38.85], [0.05, 2.17, 36.59], [-8.86, 8.42, 36.6], [-8.22, 9.62, 34.31], [-0.76, 0.73, 34.33], [0.25, 2.6, 32.54], [-8.73, 8.72, 31.85], [-4.13, 8.21, 51.83], [-8.44, 4.63, 52.72], [-7.74, 5.84, 50.24], [-5.01, 6.5, 50.06], [-4.32, 7.81, 47.87], [-8.49, 4.49, 47.87], [-7.7, 5.92, 45.61], [-4.99, 6.55, 45.61], [-4.32, 7.81, 43.36], [-8.49, 4.49, 43.36], [-7.7, 5.92, 41.1], [-4.99, 6.55, 41.1], [-4.32, 7.81, 38.85], [-8.49, 4.49, 38.85], [-7.68, 5.92, 36.59], [-4.98, 6.57, 36.58], [-4.35, 7.76, 34.26], [-8.51, 4.47, 34.33], [-7.54, 6.33, 32.52], [-4.89, 6.73, 31.86]], "largest_force_eV_per_A": 0.04}, "notes_on_the_results": {"warnings": ["r²SCAN inverts InGaSb₂'s bands, at least with spin–orbit coupling, so its shifts are those of its p and s levels at Γ, which were told apart once beforehand. Its edges are less sure for that."]}, "run_times": ["structure search with the learned potential PET-MAD and D3 (260 atoms): 450 s on 16 vCPUs (Intel Xeon).", "r²SCAN+rVV10 potentials and edges of a bulk crystal in our DFT code, 2 runs (4 to 10 atoms): 4 to 5 s each on 16 vCPUs (AMD EPYC, Intel Xeon).", "HSE06 band edges of a bulk crystal in our DFT code, 2 runs (4 to 10 atoms): 6 to 27 s each on 16 vCPUs (AMD EPYC, Intel Xeon).", "r²SCAN+rVV10 relaxation of a slab in our DFT code, 5 runs (60 to 260 atoms): 68 to 1,178 s each on 16 vCPUs (AMD EPYC).", "r²SCAN+rVV10 single point of a slab in our DFT code, 5 runs (60 to 260 atoms): 35 to 452 s each on 16 vCPUs (AMD EPYC, Intel Xeon)."]}